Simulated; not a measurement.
{"series": "The ideal strength of WC-type crystals in shear on (1 0 -1 0) along [0 0 0 1]", "what_changes": "the crystal", "about": "These values are gathered from the members' own records, and the series may have further members that aren't given here. A pair of members is compared in the methods that have both. The methods disagree on it if two put it in opposite orders, each by more than any stated margin, and it's otherwise too close to tell if one is within that margin. Signs are counted likewise. A percentage is null where the mean size is within the margin. Agreement between methods doesn't show that they're right.", "quantities": [{"quantity": "the peak stress, in GPa", "methods_and_checks": ["The ideal strength is the first peak of the true stress against the engineering strain, along a path that keeps the cell's periodicity and the symmetry that the load leaves. It is an upper bound for a crystal with no defects, and real ones usually fail far below it. Each functional followed its own path in VASP 6.6.1 (a patched build). On the cases calculated so far, the main method missed its check against published measurements, most of them taken from abstracts or at second hand: a crystal's lowest limit in shear differed from the stress at an indenter's first pop-in by 38% (1.9 GPa) at the median of 22 crystals, and was the higher in 12, and the order was right in 83% of the pairs whose measurements differ by over 30%."], "members": [{"member": "WC-type TaN", "r2SCAN": 27.5, "PBEsol": 27.1, "RPBE": 23.4}, {"member": "WC-type WC", "r2SCAN": 34.3, "PBEsol": 34.9, "RPBE": 31.1}], "agreement": {"margin": 0.2, "all methods": {"on_each_member's_sign": {"agree": 2, "disagree": 0}, "on_each_pair's_order": {"agree": 1, "disagree": 0}}, "PBEsol against r2SCAN": {"on_each_member's_sign": {"agree": 2, "disagree": 0}, "on_each_pair's_order": {"agree": 1, "disagree": 0}, "mean_difference": 0.1, "mean_absolute_difference_as_percent_of_the_mean_size": 1.6, "mean_absolute_difference_in_changes_between_members_as_percent_of_their_mean_size": 14.7}, "RPBE against r2SCAN": {"on_each_member's_sign": {"agree": 2, "disagree": 0}, "on_each_pair's_order": {"agree": 1, "disagree": 0}, "mean_difference": -3.65, "mean_absolute_difference_as_percent_of_the_mean_size": 11.8, "mean_absolute_difference_in_changes_between_members_as_percent_of_their_mean_size": 13.2}}}, {"quantity": "the strain at the peak, in per cent", "methods_and_checks": ["The ideal strength is the first peak of the true stress against the engineering strain, along a path that keeps the cell's periodicity and the symmetry that the load leaves. It is an upper bound for a crystal with no defects, and real ones usually fail far below it. Each functional followed its own path in VASP 6.6.1 (a patched build). On the cases calculated so far, the main method missed its check against published measurements, most of them taken from abstracts or at second hand: a crystal's lowest limit in shear differed from the stress at an indenter's first pop-in by 38% (1.9 GPa) at the median of 22 crystals, and was the higher in 12, and the order was right in 83% of the pairs whose measurements differ by over 30%."], "members": [{"member": "WC-type TaN", "r2SCAN": 15.4, "PBEsol": 15.0, "RPBE": 15.0}, {"member": "WC-type WC", "r2SCAN": 15.1, "PBEsol": 15.2, "RPBE": 14.9}], "agreement": {"margin": 2.0, "all methods": {"on_each_member's_sign": {"agree": 2, "disagree": 0}, "on_each_pair's_order": {"agree": 0, "disagree": 0, "too_close_to_tell": 1}}, "PBEsol against r2SCAN": {"on_each_member's_sign": {"agree": 2, "disagree": 0}, "on_each_pair's_order": {"agree": 0, "disagree": 0, "too_close_to_tell": 1}, "mean_difference": -0.15, "mean_absolute_difference_as_percent_of_the_mean_size": 1.6, "mean_absolute_difference_in_changes_between_members_as_percent_of_their_mean_size": null}, "RPBE against r2SCAN": {"on_each_member's_sign": {"agree": 2, "disagree": 0}, "on_each_pair's_order": {"agree": 0, "disagree": 0, "too_close_to_tell": 1}, "mean_difference": -0.3, "mean_absolute_difference_as_percent_of_the_mean_size": 2.0, "mean_absolute_difference_in_changes_between_members_as_percent_of_their_mean_size": null}}}]}